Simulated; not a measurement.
{"material": "I-4 Ni₃P(110) on F-43m SiGe(110)", "family": "metals on semiconductors and insulators", "design": {"substrate": "SiGe", "film": "Ni3P", "fit": 1}, "method": "One abrupt interface between two stoichiometric slabs in vacuum, at 0 K, with the film strained to the substrate. Indices are on the axes of each space group's standard setting. Each crystal was relaxed beforehand in r²SCAN+rVV10 in VASP. The learned potential PET-MAD ranked its faces and endings, and with D3 chose the arrangement, and but for magnetic metals and some other magnets set the film's thinning and inner displacements and each slab's far face, which DFT holds as they are. r²SCAN+rVV10 in our DFT code (PAW, 480 eV, dipole correction) relaxed up to 6 Å on each side of the interface, and the same atoms of each slab alone, for up to three pairs of endings. The values are those of the pair with the highest work of separation less the cost of its two cuts, which is the potential's less what the bare slabs gain in DFT. Band edges are those of the unstrained bulk crystals in HSE06, plus any spin–orbit shift from r²SCAN in VASP, lined up by the atoms' potentials in each slab's middle, and followed to the interface along any field there.", "check_against_measurements": {"summary": "The barriers were compared with published measurements on 249 pairs, whatever face was measured and with a pair's two barriers related by its measured gap, and were 0.45 eV off for electrons and 0.53 for holes (root mean square), with the largest misses on wide gaps. Their differences between two substrates under one metal beat predicting none, though for electrons only narrowly without the gaps of over 5 eV, but those between two metals on one substrate didn't: they were 0.44 eV off against 0.38, though 70% of those measured at 0.2 eV or more had the right sign. The works were compared with those of 62 pairs, mostly from liquid drops on ceramics or glass and then raised by 28% (the median by which the solid metals' calculated surface energies exceed their liquids' measured surface tensions), and were 0.76 J/m² too high on average, most of all on nitrides, SiC and diamond, and their differences were worse than predicting none (1.04 against 0.54 J/m²). The dipole is unchecked. Where two metals' barriers were calculated to differ by 0.65 eV or more, the measured difference was typically a third of that, so a ranking of metals is the calculation's, and may not hold in real contacts. The 25 electron barriers that were calculated at 0.6 eV or less, with 1.5 eV or more for holes, were 0.5 eV too low on average. About a fifth of the library was added after this comparison: most of its magnets, ordered alloys and semimetals, every crystal of over 24 atoms, and those with Pr, Nd or a noble gas. Eleven electron barriers with those metals, seven of them Cr's, were then 0.77 eV off, or 0.43 without Cr on BN, which was 2.2 eV too low. Three more were stopped unfinished.", "properties": {"electron barrier": {"bar": "missed, with an error in a change of substrate of 0.63 eV, against a bar of 0.40 and 1.31 for predicting no change", "least_change_taken_as_resolved": "0.65 eV"}, "hole barrier": {"bar": "missed, with an error in a change of substrate of 0.80 eV, against a bar of 0.40 and 1.71 for predicting no change", "least_change_taken_as_resolved": "0.8 eV"}}, "failed": {"a barrier's change between two metals on one substrate": "an error of 0.44 eV, against a bar of 0.40 and 0.38 for predicting no change", "work of separation": "an error in a change of 1.04 J/m², against a bar of 0.45 and 0.54 for predicting no change"}}, "known_limit": "Against measurements of liquid metals on crystals with a gap, this method's works of separation did worse than predicting no change. They are those of ideal, clean faces, and can be many times the measured ones, above all on diamond, SiC and nitrides. Our DFT code often warns that a k-mesh, which is shifted off Γ, lacks the crystal's symmetry. For 107 bulk crystals with that warning, the HSE06 gaps were within 0.1 eV of VASP's. Its effect on the slabs is untested.", "warnings": ["Nothing tests how far the two crystals would react in time, or whether this interface could be grown. Other faces, endings or oxygen contents can give very different values."], "caution": "Some of these results are doubtful; see the notes after them.", "substrate": {"formula": "SiGe", "space_group": "F-43m", "lattice_lengths_A": [5.53, 5.53, 5.53], "face": "(110)", "cells_in_the_ending": 1, "outer_planes_before_relaxing": "SiGe, SiGe at 2.0 Å", "on_the_relaxed_bare_face": "each element's outermost atom lies at a depth of 0.0 Å for Ge and 0.8 Å for Si", "hse06_gap_eV": 1.01, "r2scan_rvv10_gap_without_spin_orbit_coupling_eV": 0.72, "spin_orbit_coupling_included": true, "bare_ionisation_energy_eV": 5.18, "bare_electron_affinity_eV": 4.17}, "film": {"formula": "Ni3P", "space_group": "I-4", "lattice_lengths_A": [8.844, 8.844, 4.317], "face": "(110)", "cells_in_the_ending": 1, "outer_planes_before_relaxing": "Ni₂, NiP at 0.4 Å, P at 1.0 Å, Ni at 1.3 Å", "on_the_relaxed_bare_face": "each element's outermost atom lies at a depth of 0.0 Å for Ni and 0.1 Å for P", "note": "The lattice lengths are the unstrained crystal's, and the bare levels the strained film's.", "bare_work_function_eV": 4.89}, "fit": "3 cells of Ni₃P(110) on 4 of SiGe(110), with [1-11] along [1-1-2], in 86.5 Å² and 200 atoms; the film is strained by +4.6% and +2.1% in the plane and −2.8% along its normal", "values": {"electron_barrier_eV": 0.75, "hole_barrier_eV": 0.26, "work_of_separation_J_per_m2": 2.24, "shortest_distance_across_A": 2.22, "interface_dipole_eV": -0.03}, "standard_errors": {}, "definitions": {"electron_barrier_eV": "The substrate's conduction edge less the Fermi level.", "hole_barrier_eV": "The Fermi level less the substrate's valence edge.", "work_of_separation_J_per_m2": "The energy to part the interface into two relaxed slabs, with the film still strained.", "shortest_distance_across_A": "The shortest distance between an atom of the substrate and one of the film.", "interface_dipole_eV": "How far joining raises the film's levels against the substrate's, from where a common vacuum level puts them."}, "search": ["the learned potential PET-MAD, with D3's dispersion, relaxed 32 placings, and has a work of separation of 2.29 J/m² for this one", "SiGe ends, before relaxing and in one cell of its face, in SiGe, SiGe at 2.0 Å", "Ni₃P ends, before relaxing and in one cell of its face, in Ni₂, NiP at 0.4 Å, P at 1.0 Å, Ni at 1.3 Å", "the far face of SiGe, away from the interface, is capped with hydrogen, which the count of atoms includes"], "other_endings": [], "bonding": "shortest distance across 2.22 Å (Ni–Si, the film's atom first); contacts within 1.17 times their covalent radii and 0.7 Å of both atoms' shortest: Ni–Si 10.4 per nm² at 2.22–2.68 Å, Ni–Ge 9.2 per nm² at 2.29–2.69 Å", "structure": {"cell_A": [[3.911, 5.53, 0.0], [-11.732, 5.53, 0.0], [0.0, 0.0, 50.4]], "symbols": "Ge Si Ge Si Ge Si Ge Si Ge Si Ge Si Ge Si Ge Si Ge Si Ge Si Ge Si Ge Si H H Ge Si Ge Si Ge Si Ge Si Ge Si Ge Si Ge Si Ge Si Ge Si Ge Si Ge Si Ge Si H H Ge Si Ge Si Ge Si Ge Si Ge Si Ge Si Ge Si Ge Si Ge Si Ge Si Ge Si Ge Si H H Ge Si Ge Si Ge Si Ge Si Ge Si Ge Si Ge Si Ge Si Ge Si Ge Si Ge Si Ge Si H H Ni Ni P Ni P Ni Ni Ni Ni Ni Ni P Ni P Ni Ni Ni Ni P Ni P Ni Ni Ni Ni Ni Ni P Ni P Ni Ni Ni Ni P Ni P Ni Ni Ni Ni Ni Ni P Ni P Ni Ni Ni Ni P Ni P Ni Ni Ni Ni Ni Ni P Ni P Ni Ni Ni Ni P Ni P Ni Ni Ni Ni Ni Ni P Ni P Ni Ni Ni Ni P Ni P Ni Ni Ni Ni Ni Ni P Ni P Ni Ni", "substrate_atoms": 104, "positions_from_the_learned_potential_A": [[-5.86, 8.28, 8.92], [-3.9, 6.93, 8.9], [-7.81, 5.53, 10.84], [-5.86, 9.68, 10.83], [-5.86, 8.3, 12.79], [-7.82, 6.91, 12.79], [-7.82, 5.53, 14.74], [-5.87, 9.68, 14.74], [-5.87, 8.3, 16.7], [-7.82, 6.91, 16.7], [3.91, 5.53, 18.65], [-5.87, 9.68, 18.65], [-5.87, 8.3, 20.61], [-7.82, 6.91, 20.61], [-7.82, 5.53, 22.57], [-5.87, 9.68, 22.57], [-5.87, 8.3, 24.52], [-7.82, 6.91, 24.52], [-7.79, 5.5, 26.44], [-5.87, 9.71, 26.47], [-5.85, 8.35, 28.44], [-7.76, 6.95, 28.32], [-7.76, 5.6, 30.26], [-5.85, 9.8, 30.36], [-5.86, 9.17, 7.66], [-3.9, 6.05, 7.69], [-1.95, 8.28, 8.92], [0.01, 6.93, 8.9], [-3.9, 5.53, 10.84], [-5.86, 4.15, 10.83], [-5.86, 2.77, 12.79], [-3.91, 6.91, 12.79], [-3.91, 5.53, 14.74], [-5.87, 4.15, 14.74], [-5.87, 2.77, 16.7], [-3.91, 6.91, 16.7], [-7.82, 5.53, 18.65], [-5.87, 4.15, 18.65], [-5.87, 2.77, 20.61], [-3.91, 6.91, 20.61], [-3.91, 5.53, 22.57], [-5.87, 4.15, 22.57], [-5.87, 2.77, 24.52], [-3.91, 6.91, 24.52], [-3.93, 5.49, 26.44], [-5.87, 4.09, 26.49], [-1.97, 8.15, 28.39], [-3.96, 6.88, 28.37], [-3.96, 5.3, 30.15], [-5.92, 3.98, 30.31], [-5.86, 3.64, 7.66], [0.01, 6.05, 7.69], [-9.77, 8.28, 8.92], [-7.81, 6.93, 8.9], [-11.72, 5.53, 10.84], [1.96, 4.15, 10.83], [-9.77, 8.3, 12.79], [0.0, 1.38, 12.79], [0.0, 0.0, 14.74], [1.96, 4.15, 14.74], [1.96, 2.77, 16.7], [-0.0, 1.38, 16.7], [-0.0, 5.53, 18.65], [1.96, 4.15, 18.65], [1.96, 2.77, 20.61], [-0.0, 1.38, 20.61], [0.0, 0.0, 22.57], [1.96, 4.15, 22.57], [1.96, 2.77, 24.52], [-0.0, 1.38, 24.52], [-0.02, 0.04, 26.52], [1.96, 4.16, 26.46], [-9.77, 8.22, 28.35], [-0.07, 1.43, 28.51], [-0.02, 0.14, 30.53], [2.1, 3.88, 30.38], [1.96, 3.64, 7.66], [-7.81, 6.05, 7.69], [-1.95, 2.75, 8.92], [0.01, 1.4, 8.9], [0.01, 5.53, 10.84], [-1.95, 4.15, 10.83], [-1.95, 2.77, 12.79], [0.0, 6.91, 12.79], [-0.0, 5.53, 14.74], [-1.96, 4.15, 14.74], [-1.96, 2.77, 16.7], [-0.0, 6.91, 16.7], [-3.91, 5.53, 18.65], [-1.96, 4.15, 18.65], [-1.96, 2.77, 20.61], [-0.0, 6.91, 20.61], [-0.0, 5.53, 22.57], [-1.96, 4.15, 22.57], [-1.96, 2.77, 24.52], [-0.0, 6.91, 24.52], [0.0, 5.53, 26.48], [-1.96, 4.13, 26.55], [-2.0, 2.87, 28.64], [0.05, 6.89, 28.45], [0.14, 5.33, 30.24], [-1.83, 4.1, 30.88], [-1.95, 3.64, 7.66], [0.01, 0.52, 7.69], [-2.24, 7.78, 42.74], [-4.85, 7.21, 42.7], [-4.03, 9.2, 42.6], [-6.1, 4.91, 42.51], [-4.35, 3.41, 42.26], [-3.53, 5.46, 41.83], [-1.33, 6.78, 40.78], [-3.64, 7.86, 40.69], [-5.7, 6.49, 40.44], [-5.38, 3.92, 40.31], [-3.24, 5.52, 39.4], [-7.46, 3.75, 39.09], [-1.96, 7.68, 38.56], [-4.04, 3.64, 38.57], [-4.44, 7.38, 38.26], [-5.88, 5.18, 38.18], [-7.63, 3.94, 36.91], [-3.64, 5.16, 36.89], [-2.87, 7.22, 36.54], [-4.72, 2.9, 36.55], [-5.73, 4.93, 36.04], [-4.93, 7.05, 35.76], [-2.66, 8.62, 34.83], [-2.36, 6.05, 34.67], [-4.32, 4.59, 34.43], [-6.82, 5.63, 34.35], [-4.48, 7.39, 33.4], [-2.32, 7.49, 32.94], [-7.04, 4.07, 32.39], [-5.34, 5.53, 32.71], [-3.19, 5.57, 32.27], [-4.64, 3.31, 32.19], [-8.75, 5.94, 42.74], [-11.37, 5.36, 42.7], [1.18, 1.83, 42.6], [-8.7, 8.6, 42.51], [-6.96, 7.1, 42.26], [-6.13, 9.14, 41.83], [-7.85, 4.94, 40.78], [-10.16, 6.02, 40.69], [-8.31, 10.17, 40.44], [-7.99, 7.61, 40.31], [-5.84, 9.21, 39.4], [-10.07, 7.44, 39.09], [-8.48, 5.83, 38.56], [-6.65, 7.32, 38.57], [-10.96, 5.54, 38.26], [-8.49, 8.87, 38.18], [-10.23, 7.63, 36.88], [-6.29, 8.88, 36.89], [-9.41, 5.41, 36.54], [-7.39, 6.62, 36.55], [-8.37, 8.7, 35.99], [-7.49, 10.8, 35.59], [-9.23, 6.8, 34.75], [-4.99, 9.68, 34.76], [-6.9, 8.12, 34.5], [2.41, 3.96, 34.19], [-11.17, 5.57, 33.03], [-8.9, 5.53, 33.03], [-9.74, 7.95, 32.18], [-7.85, 8.91, 32.71], [-5.76, 9.1, 32.44], [-7.28, 6.78, 32.25], [0.37, 4.1, 42.74], [-2.24, 3.52, 42.7], [-1.42, 5.52, 42.6], [0.42, 6.75, 42.51], [2.16, 5.25, 42.26], [-0.92, 1.77, 41.83], [1.28, 3.1, 40.78], [-1.04, 4.17, 40.69], [-3.1, 2.8, 40.44], [1.14, 5.77, 40.31], [-0.63, 1.83, 39.4], [-0.94, 5.59, 39.09], [0.64, 3.99, 38.56], [2.48, 5.48, 38.57], [-1.83, 3.7, 38.26], [0.64, 7.03, 38.18], [-1.1, 5.78, 36.89], [-1.06, 1.48, 36.86], [-0.27, 3.55, 36.52], [1.78, 4.76, 36.52], [0.78, 6.81, 35.99], [-2.29, 3.41, 35.65], [-0.06, 4.95, 34.79], [0.22, 2.35, 34.68], [-1.76, 0.95, 34.34], [-4.17, 2.08, 34.27], [-1.88, 3.76, 33.2], [0.38, 3.73, 33.0], [-0.67, 6.03, 32.39], [-2.81, 1.86, 32.57], [-0.65, 1.99, 32.04], [1.75, 5.32, 32.13]], "relaxed_positions_A": [[-5.86, 8.28, 8.92], [-3.9, 6.93, 8.9], [-7.81, 5.53, 10.84], [-5.86, 9.68, 10.83], [-5.86, 8.3, 12.79], [-7.82, 6.91, 12.79], [-7.82, 5.53, 14.74], [-5.87, 9.68, 14.74], [-5.87, 8.3, 16.7], [-7.82, 6.91, 16.7], [3.91, 5.53, 18.65], [-5.87, 9.68, 18.65], [-5.87, 8.3, 20.61], [-7.82, 6.91, 20.61], [-7.82, 5.53, 22.57], [-5.87, 9.68, 22.57], [-5.87, 8.3, 24.52], [-7.82, 6.91, 24.52], [-7.79, 5.49, 26.44], [-5.87, 9.7, 26.48], [-5.86, 8.34, 28.45], [-7.76, 6.93, 28.33], [-7.76, 5.55, 30.26], [-5.88, 9.82, 30.35], [-5.86, 9.17, 7.66], [-3.9, 6.05, 7.69], [-1.95, 8.28, 8.92], [0.01, 6.93, 8.9], [-3.9, 5.53, 10.84], [-5.86, 4.15, 10.83], [-5.86, 2.77, 12.79], [-3.91, 6.91, 12.79], [-3.91, 5.53, 14.74], [-5.87, 4.15, 14.74], [-5.87, 2.77, 16.7], [-3.91, 6.91, 16.7], [-7.82, 5.53, 18.65], [-5.87, 4.15, 18.65], [-5.87, 2.77, 20.61], [-3.91, 6.91, 20.61], [-3.91, 5.53, 22.57], [-5.87, 4.15, 22.57], [-5.87, 2.77, 24.52], [-3.91, 6.91, 24.52], [-3.93, 5.49, 26.43], [-5.86, 4.09, 26.48], [-1.96, 8.15, 28.39], [-3.94, 6.88, 28.36], [-3.93, 5.27, 30.12], [-5.91, 3.98, 30.3], [-5.86, 3.64, 7.66], [0.01, 6.05, 7.69], [-9.77, 8.28, 8.92], [-7.81, 6.93, 8.9], [-11.72, 5.53, 10.84], [1.96, 4.15, 10.83], [-9.77, 8.3, 12.79], [0.0, 1.38, 12.79], [0.0, 0.0, 14.74], [1.96, 4.15, 14.74], [1.96, 2.77, 16.7], [0.0, 1.38, 16.7], [0.0, 5.53, 18.65], [1.96, 4.15, 18.65], [1.96, 2.77, 20.61], [0.0, 1.38, 20.61], [0.0, 0.0, 22.57], [1.96, 4.15, 22.57], [1.96, 2.77, 24.52], [0.0, 1.38, 24.52], [-0.02, 0.03, 26.51], [1.96, 4.15, 26.46], [-9.77, 8.2, 28.33], [-0.09, 1.43, 28.49], [-0.02, 0.18, 30.53], [2.11, 3.88, 30.35], [1.96, 3.64, 7.66], [-7.81, 6.05, 7.69], [-1.95, 2.75, 8.92], [0.01, 1.4, 8.9], [0.01, 5.53, 10.84], [-1.95, 4.15, 10.83], [-1.95, 2.77, 12.79], [0.0, 6.91, 12.79], [0.0, 5.53, 14.74], [-1.96, 4.15, 14.74], [-1.96, 2.77, 16.7], [0.0, 6.91, 16.7], [-3.91, 5.53, 18.65], [-1.96, 4.15, 18.65], [-1.96, 2.77, 20.61], [0.0, 6.91, 20.61], [0.0, 5.53, 22.57], [-1.96, 4.15, 22.57], [-1.96, 2.77, 24.52], [0.0, 6.91, 24.52], [0.01, 5.54, 26.48], [-1.96, 4.16, 26.53], [-2.0, 2.9, 28.62], [0.06, 6.9, 28.45], [0.18, 5.32, 30.22], [-1.79, 4.11, 30.91], [-1.95, 3.64, 7.66], [0.01, 0.52, 7.69], [-2.22, 7.79, 42.74], [-4.84, 7.21, 42.71], [-4.02, 9.21, 42.61], [-6.09, 4.92, 42.52], [-4.34, 3.41, 42.26], [-3.52, 5.46, 41.83], [-1.32, 6.79, 40.78], [-3.63, 7.86, 40.69], [-5.69, 6.49, 40.44], [-5.37, 3.93, 40.31], [-3.23, 5.52, 39.41], [-7.45, 3.75, 39.09], [-1.95, 7.68, 38.56], [-4.03, 3.64, 38.57], [-4.43, 7.39, 38.26], [-5.87, 5.19, 38.18], [-7.64, 3.95, 36.91], [-3.65, 5.16, 36.88], [-2.86, 7.22, 36.53], [-4.73, 2.92, 36.55], [-5.74, 4.97, 36.03], [-4.91, 7.09, 35.74], [-2.68, 8.61, 34.83], [-2.35, 6.05, 34.66], [-4.32, 4.59, 34.44], [-6.82, 5.65, 34.33], [-4.48, 7.41, 33.36], [-2.3, 7.5, 32.94], [-7.05, 4.06, 32.38], [-5.35, 5.51, 32.73], [-3.19, 5.58, 32.27], [-4.63, 3.29, 32.17], [-8.74, 5.95, 42.74], [-11.36, 5.37, 42.71], [1.19, 1.83, 42.61], [-8.69, 8.6, 42.52], [-6.95, 7.1, 42.26], [-6.12, 9.15, 41.83], [-7.84, 4.94, 40.78], [-10.15, 6.02, 40.69], [-8.3, 10.18, 40.44], [-7.98, 7.61, 40.31], [-5.83, 9.21, 39.41], [-10.06, 7.44, 39.09], [-8.47, 5.84, 38.56], [-6.64, 7.33, 38.57], [-10.95, 5.54, 38.26], [-8.48, 8.87, 38.18], [-10.23, 7.64, 36.89], [-6.3, 8.87, 36.88], [-9.41, 5.41, 36.53], [-7.39, 6.63, 36.55], [-8.38, 8.71, 35.99], [-7.5, 10.84, 35.61], [-9.25, 6.8, 34.77], [-4.99, 9.68, 34.75], [-6.92, 8.12, 34.49], [2.4, 3.98, 34.21], [-11.2, 5.58, 33.06], [-8.92, 5.55, 33.03], [-9.75, 7.97, 32.19], [-7.87, 8.93, 32.72], [-5.77, 9.12, 32.45], [-7.29, 6.8, 32.24], [0.38, 4.1, 42.74], [-2.23, 3.52, 42.71], [-1.41, 5.52, 42.61], [0.43, 6.76, 42.52], [2.17, 5.26, 42.26], [-0.91, 1.77, 41.83], [1.29, 3.1, 40.78], [-1.02, 4.18, 40.69], [-3.09, 2.8, 40.44], [1.15, 5.77, 40.31], [-0.62, 1.84, 39.41], [-0.93, 5.6, 39.09], [0.66, 3.99, 38.56], [2.49, 5.49, 38.57], [-1.82, 3.7, 38.26], [0.65, 7.03, 38.18], [-1.1, 5.79, 36.89], [-1.06, 1.49, 36.86], [-0.27, 3.55, 36.52], [1.77, 4.77, 36.53], [0.78, 6.84, 35.99], [-2.28, 3.44, 35.65], [-0.08, 4.96, 34.79], [0.22, 2.36, 34.69], [-1.75, 0.95, 34.36], [-4.16, 2.1, 34.27], [-1.89, 3.78, 33.2], [0.38, 3.76, 33.02], [-0.64, 6.04, 32.38], [-2.78, 1.84, 32.58], [-0.65, 2.02, 32.06], [1.82, 5.3, 32.12]], "largest_force_eV_per_A": 0.017}, "notes_on_the_results": {"warnings": ["Alone, the slab of SiGe has states deep in its gap, as a face that isn't fully reconstructed does. Its bare levels, the dipole and the work may therefore be far from a real surface's, and so may the line-up where the crystals hardly bond."]}, "run_times": ["structure search with the learned potential PET-MAD and D3 (200 atoms): 331 s on 16 vCPUs (Intel Xeon).", "r²SCAN+rVV10 potentials and edges of a bulk crystal in our DFT code (2 atoms): 3 s on 16 vCPUs (AMD EPYC).", "HSE06 band edges of a bulk crystal in our DFT code (2 atoms): 4 s on 16 vCPUs (AMD EPYC).", "r²SCAN+rVV10 relaxation of a slab in our DFT code, 3 runs (96 to 200 atoms): 142 to 941 s each on 16 vCPUs (AMD EPYC).", "r²SCAN+rVV10 single point of a slab in our DFT code (200 atoms): 745 s on 60 vCPUs (Intel Xeon).", "r²SCAN+rVV10 single point of a slab in our DFT code, 2 runs (96 to 104 atoms): 200 to 335 s each on 16 vCPUs (AMD EPYC, Intel Xeon)."]}